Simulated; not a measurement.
{"formula": "CsTaNiS3", "space_group": "P2_1/m", "property": "Bader charges", "method": {"name": "r²SCAN, with Bader's analysis of the density", "program": "our DFT code", "known_error": "In our tests on over 100 crystals, our DFT code's and VASP's mean charges of an element differed by 0.01 e in the median, and by about 0.3 e at most, in perchlorates, where our DFT code's match a calculation with all the electrons."}, "notes": ["Sites are numbered by element in the order of the structure's list, and are given only where an element's atoms differ by 0.05 e or more.", "A Bader charge is not an oxidation state: in a salt it's usually smaller, and in an alloy it also counts how the atoms share the space.", "Our own script averages the atoms' charges, and gives any maximum of the density on a bond between two like atoms of a non-metal or metalloid to those atoms.", "Electrons between the atoms, as in an electride, count as an atom's unless the density has a maximum there.", "The values leave out spin–orbit coupling."], "caution": "The crystal's structure or ground state is in some doubt; see the notes after the results.", "structure": {"cell": {"a": 8.907, "b": 3.589, "c": 9.533, "beta": 116.98}, "sites": [["Cs", "2e", 0.0176, 0.25, 0.2652], ["Ni", "2e", 0.522, 0.25, 0.6126], ["Ta", "2e", 0.4709, 0.25, 0.1729], ["S", "2e", 0.3485, 0.25, 0.8672], ["S", "2e", 0.6511, 0.25, 0.447], ["S", "2e", 0.732, 0.25, 0.8565]], "relaxed_in": "r²SCAN", "starting_structure": "a guess, made by putting other elements into another crystal's structure, and relaxing or resizing it with learned potentials"}, "values": {"mean_charges_e": {"Cs": 0.81, "Ni": 0.31, "Ta": 2.0, "S": -1.04}, "charges_of_unlike_sites_e": {"S1": -1.13, "S2": -0.93, "S3": -1.06}, "mean_basin_volumes_Å3": {"Cs": 34.8, "Ni": 11.7, "Ta": 12.4, "S": 25.4}}, "ground_state": {"method": "r²SCAN", "program": "our DFT code", "energy_above_hull_meV_per_atom": 15, "magnetic_order": "none"}, "notes_on_the_results": {"notes": ["The remaining notes are on the crystal's structure and ground state.", "The ground state's bands, in r²SCAN, touch or overlap only slightly, and that functional can close a real gap."]}, "run_times": {"this_property": ["Our DFT code, r²SCAN single point with Bader charges (12 atoms, 330 k-points): 24 s on 16 vCPUs (Intel Xeon)."]}}